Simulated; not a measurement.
{"formula": "V7Al", "space_group": "Cmmm", "property": "Bader charges", "method": {"name": "r²SCAN, with Bader's analysis of the density", "program": "our DFT code", "known_error": "In our tests on over 100 crystals, our DFT code's and VASP's mean charges of an element differed by 0.01 e in the median, and by about 0.3 e at most, in perchlorates, where our DFT code's match a calculation with all the electrons."}, "notes": ["Sites are numbered by element in the order of the structure's list, and are given only where an element's atoms differ by 0.05 e or more.", "A Bader charge is not an oxidation state: in a salt it's usually smaller, and in an alloy it also counts how the atoms share the space.", "Our own script averages the atoms' charges, and gives any maximum of the density on a bond between two like atoms of a non-metal or metalloid to those atoms.", "Electrons between the atoms, as in an electride, count as an atom's unless the density has a maximum there."], "caution": "The crystal's structure or ground state is in some doubt; see the notes after the results.", "values": {"mean_charges_e": {"V": 0.05, "Al": -0.35}, "charges_of_unlike_sites_e": {"V1": 0.0, "V2": 0.05, "V3": 0.01, "V4": 0.11}, "mean_basin_volumes_Å3": {"V": 13.3, "Al": 14.9}}, "structure": {"cell": {"a": 6.052, "b": 8.606, "c": 4.149}, "sites": [["V", "2a", 0, 0, 0], ["V", "4e", 0.25, 0.25, 0], ["V", "4h", 0.2225, 0, 0.5], ["V", "4j", 0, 0.2599, 0.5], ["Al", "2b", 0.5, 0, 0]], "relaxed_in": "r²SCAN", "starting_structure": "a guess, made by putting other elements into another crystal's structure, and relaxing or resizing it with learned potentials"}, "ground_state": {"method": "r²SCAN", "program": "our DFT code", "energy_above_hull_meV_per_atom": 43, "magnetic_order": "ferrimagnetic", "kind_of_order_is_decided_in_this_method": false}, "notes_on_the_results": {"notes": ["The remaining notes are on the crystal's structure and ground state.", "Learned potentials relaxed some other structures of this formula and put them higher, and DFT didn't calculate them, so one may still be lower.", "The magnetic order is undecided, since the lowest states are too close to rank with confidence. DFT often gives a metal weak moments that the real one lacks, so this one's may not be real."]}, "run_times": {"this_property": ["Our DFT code, r²SCAN single point with Bader charges (8 atoms, 768 k-points, spin-polarised): 81 s on 16 vCPUs (AMD EPYC)."]}}